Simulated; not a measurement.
{"material": "Pm-3m ScAl₃(100) on Pnma PbBr₂(001)", "family": "metals on semiconductors and insulators", "design": {"substrate": "PbBr2", "film": "ScAl3", "fit": 1}, "method": "One abrupt interface between two stoichiometric slabs in vacuum, at 0 K, with the film strained to the substrate. Indices are on the axes of each space group's standard setting. Each crystal was relaxed beforehand in r²SCAN+rVV10 in VASP. The learned potential PET-MAD ranked its faces and endings, and with D3 chose the arrangement, and but for magnetic metals and some other magnets set the film's thinning and inner displacements and each slab's far face, which DFT holds as they are. r²SCAN+rVV10 in our DFT code (PAW, 480 eV, dipole correction) relaxed up to 6 Å on each side of the interface, and the same atoms of each slab alone, for up to three pairs of endings. The values are those of the pair with the highest work of separation less the cost of its two cuts, which is the potential's less what the bare slabs gain in DFT. Band edges are those of the unstrained bulk crystals in HSE06, plus any spin–orbit shift, lined up by the atoms' potentials in each slab's middle, and followed to the interface along any field there. The spin–orbit shifts of PbBr₂ are HSE06's own, on that build. They're how far the whole zone's edges move, against the mean potential, when the coupling is turned on.", "check_against_measurements": {"summary": "The barriers were compared with published measurements on 249 pairs, whatever face was measured and with a pair's two barriers related by its measured gap, and were 0.45 eV off for electrons and 0.53 for holes (root mean square), with the largest misses on wide gaps. Their differences between two substrates under one metal beat predicting none, though for electrons only narrowly without the gaps of over 5 eV, but those between two metals on one substrate didn't: they were 0.44 eV off against 0.38, though 70% of those measured at 0.2 eV or more had the right sign. The works were compared with those of 62 pairs, mostly from liquid drops on ceramics or glass and then raised by 28% (the median by which the solid metals' calculated surface energies exceed their liquids' measured surface tensions), and were 0.76 J/m² too high on average, most of all on nitrides, SiC and diamond, and their differences were worse than predicting none (1.04 against 0.54 J/m²). The dipole is unchecked. Where two metals' barriers were calculated to differ by 0.65 eV or more, the measured difference was typically a third of that, so a ranking of metals is the calculation's, and may not hold in real contacts. The 25 electron barriers that were calculated at 0.6 eV or less, with 1.5 eV or more for holes, were 0.5 eV too low on average. About a fifth of the library was added after this comparison: most of its magnets, ordered alloys and semimetals, every crystal of over 24 atoms, and those with Pr, Nd or a noble gas. Eleven electron barriers with those metals, seven of them Cr's, were then 0.77 eV off, or 0.43 without Cr on BN, which was 2.2 eV too low. Three more were stopped unfinished.", "properties": {"electron barrier": {"bar": "missed, with an error in a change of substrate of 0.63 eV, against a bar of 0.40 and 1.31 for predicting no change", "least_change_taken_as_resolved": "0.65 eV"}, "hole barrier": {"bar": "missed, with an error in a change of substrate of 0.80 eV, against a bar of 0.40 and 1.71 for predicting no change", "least_change_taken_as_resolved": "0.8 eV"}}, "failed": {"a barrier's change between two metals on one substrate": "an error of 0.44 eV, against a bar of 0.40 and 0.38 for predicting no change", "work of separation": "an error in a change of 1.04 J/m², against a bar of 0.45 and 0.54 for predicting no change"}}, "known_limit": "Against measurements of liquid metals on crystals with a gap, this method's works of separation did worse than predicting no change. They are those of ideal, clean faces, and can be many times the measured ones, above all on diamond, SiC and nitrides.", "warnings": ["Nothing tests how far the two crystals would react in time, or whether this interface could be grown. Other faces, endings or oxygen contents can give very different values."], "caution": "Some of these results are doubtful; see the notes after them.", "substrate": {"formula": "PbBr2", "space_group": "Pnma", "lattice_lengths_A": [8.011, 4.732, 9.574], "face": "(001)", "cells_in_the_ending": 1, "outer_planes_before_relaxing": "Br, PbBr at 0.7 Å, PbBr at 2.4 Å", "on_the_relaxed_bare_face": "each element's outermost atom lies at a depth of 0.0 Å for Br and 0.9 Å for Pb", "hse06_gap_eV": 3.39, "r2scan_rvv10_gap_without_spin_orbit_coupling_eV": 3.55, "spin_orbit_coupling_included": true, "bare_ionisation_energy_eV": 6.88, "bare_electron_affinity_eV": 3.49}, "film": {"formula": "ScAl3", "space_group": "Pm-3m", "lattice_lengths_A": [4.079, 4.079, 4.079], "face": "(100)", "cells_in_the_ending": 1, "outer_planes_before_relaxing": "ScAl, Al₂ at 2.0 Å", "on_the_relaxed_bare_face": "each element's outermost atom lies at a depth of 0.0 Å for Sc and 0.1 Å for Al", "note": "The lattice lengths are the unstrained crystal's, and the bare levels the strained film's.", "bare_work_function_eV": 3.73}, "fit": "7 cells of ScAl₃(100) on 3 of PbBr₂(001), with [012] along [1-10], in 113.7 Å² and 156 atoms; the film is strained by +2.1% and −4.4% in the plane and +0.8% along its normal", "values": {"electron_barrier_eV": 0.38, "hole_barrier_eV": 3.02, "work_of_separation_J_per_m2": 0.77, "shortest_distance_across_A": 2.64, "interface_dipole_eV": -0.13}, "standard_errors": {}, "definitions": {"electron_barrier_eV": "The substrate's conduction edge less the Fermi level.", "hole_barrier_eV": "The Fermi level less the substrate's valence edge.", "work_of_separation_J_per_m2": "The energy to part the interface into two relaxed slabs, with the film still strained.", "shortest_distance_across_A": "The shortest distance between an atom of the substrate and one of the film.", "interface_dipole_eV": "How far joining raises the film's levels against the substrate's, from where a common vacuum level puts them."}, "search": ["the learned potential PET-MAD, with D3's dispersion, relaxed 32 placings of 2 pairs of endings, and has a work of separation of 0.78 J/m² for this one", "PbBr₂ ends, before relaxing and in one cell of its face, in Br, PbBr at 0.7 Å, PbBr at 2.4 Å", "ScAl₃ ends, before relaxing and in one cell of its face, in ScAl, Al₂ at 2.0 Å"], "other_endings": ["in the same DFT with ScAl₃ ending in Al₂, ScAl at 2.0 Å, which ranks 0.33 J/m² behind: electron barrier 0.41 eV, hole barrier 2.98 eV, dipole +0.50 eV and work of separation 0.47 J/m², with a bare work function of 4.40 eV for ScAl₃ and Al–Br nearest across (its joined cell's furthest atom, of Br, moved 1.18 Å; less sure, for the start of a reaction or of mixing)"], "bonding": "shortest distance across 2.64 Å (Sc–Br, the film's atom first); contacts within 1.17 times their covalent radii and 0.7 Å of both atoms' shortest: Sc–Br 7.0 per nm² at 2.64–3.18 Å, Al–Pb 0.9 per nm² at 2.82 Å, Sc–Pb 1.8 per nm² at 3.17–3.48 Å", "structure": {"cell_A": [[4.732, 8.011, 0.0], [-9.463, 8.011, 0.0], [0.0, 0.0, 44.8]], "symbols": "Br Pb Br Br Pb Br Br Pb Br Br Pb Br Br Pb Br Br Pb Br Br Pb Br Br Pb Br Br Pb Br Br Pb Br Br Pb Br Br Pb Br Br Pb Br Br Pb Br Br Pb Br Br Pb Br Br Pb Br Br Pb Br Br Pb Br Br Pb Br Br Pb Br Br Pb Br Br Pb Br Br Pb Br Al Al Sc Al Al Al Sc Al Al Al Sc Al Al Al Sc Al Al Al Sc Al Al Al Sc Al Al Al Sc Al Al Al Sc Al Al Al Sc Al Al Al Sc Al Al Al Sc Al Al Al Sc Al Al Al Sc Al Al Al Sc Al Al Al Sc Al Al Al Sc Al Al Al Sc Al Al Al Sc Al Al Al Sc Al Al Al Sc Al Al Al Sc Al", "substrate_atoms": 72, "positions_from_the_learned_potential_A": [[-1.18, 7.85, 7.03], [-3.54, 14.08, 7.96], [-3.55, 10.75, 7.67], [-1.18, 12.98, 9.45], [-1.19, 9.82, 9.28], [-8.28, 7.79, 10.23], [-3.55, 11.87, 11.92], [-5.91, 5.88, 12.6], [-1.18, 9.15, 12.72], [-3.55, 14.88, 14.22], [-3.55, 10.14, 14.34], [-1.18, 12.16, 15.03], [-1.18, 8.15, 16.7], [-3.55, 14.15, 17.39], [-3.55, 10.88, 17.51], [-5.91, 5.14, 19.01], [-1.18, 9.89, 19.13], [-8.35, 7.88, 19.85], [-3.71, 12.44, 21.75], [-6.06, 6.21, 22.11], [-1.23, 9.55, 22.19], [-8.02, 6.97, 24.55], [-4.3, 10.98, 24.81], [-1.06, 12.16, 24.73], [-5.91, 7.85, 7.03], [1.19, 6.07, 7.96], [1.18, 2.74, 7.67], [-5.91, 12.98, 9.45], [-5.92, 9.82, 9.28], [1.18, 7.79, 10.23], [1.18, 3.86, 11.92], [-5.91, 13.89, 12.6], [-5.91, 9.15, 12.72], [1.18, 6.87, 14.22], [1.18, 2.13, 14.34], [-5.91, 12.16, 15.03], [-5.91, 8.15, 16.7], [1.18, 6.14, 17.39], [1.18, 2.87, 17.51], [-5.91, 13.16, 19.01], [-5.91, 9.89, 19.13], [1.18, 7.87, 19.87], [1.07, 4.42, 21.77], [3.45, 6.23, 21.8], [-5.74, 9.16, 22.14], [0.45, 7.42, 24.65], [-7.51, 9.94, 24.9], [-6.48, 12.96, 24.72], [3.55, 7.85, 7.03], [-3.54, 6.07, 7.96], [1.18, 10.75, 7.67], [-1.18, 4.97, 9.45], [-1.19, 1.81, 9.28], [-3.55, 7.79, 10.23], [-3.55, 3.86, 11.92], [-1.18, 5.88, 12.6], [-1.18, 1.14, 12.72], [-3.55, 6.87, 14.22], [1.18, 10.14, 14.34], [-1.18, 4.15, 15.03], [3.55, 8.15, 16.7], [-3.55, 6.14, 17.39], [1.18, 10.88, 17.51], [-1.18, 5.14, 19.01], [-1.18, 1.88, 19.13], [-3.44, 7.87, 19.78], [-3.44, 4.58, 21.87], [-1.09, 6.38, 21.77], [-1.2, 1.28, 22.41], [-3.72, 7.36, 25.13], [1.15, 10.26, 23.92], [-1.4, 4.17, 25.15], [-4.32, 4.6, 37.77], [-2.29, 13.19, 37.77], [-1.28, 11.47, 35.64], [-5.33, 6.32, 35.71], [-4.32, 4.6, 33.61], [-2.29, 13.19, 33.61], [-1.28, 11.46, 31.58], [-5.33, 6.31, 31.53], [-4.32, 4.57, 29.46], [-2.31, 13.15, 29.47], [-1.28, 11.47, 27.27], [-5.37, 6.26, 27.65], [-6.34, 8.04, 37.77], [-9.05, 8.61, 37.77], [-8.04, 6.89, 35.64], [-7.36, 9.75, 35.71], [-6.34, 8.04, 33.61], [-9.05, 8.61, 33.61], [-8.04, 6.88, 31.56], [-7.36, 9.75, 31.56], [-6.35, 8.03, 29.49], [-9.07, 8.63, 29.46], [-8.02, 6.93, 27.25], [-7.36, 9.77, 27.67], [-2.96, 10.33, 37.77], [-5.67, 10.9, 37.77], [-4.66, 9.18, 35.64], [-3.98, 12.04, 35.71], [-2.96, 10.33, 33.61], [-5.67, 10.9, 33.61], [-4.65, 9.17, 31.56], [-3.98, 12.04, 31.55], [-2.97, 10.31, 29.48], [-5.66, 10.88, 29.48], [-4.69, 9.06, 27.29], [-3.99, 11.99, 27.62], [1.09, 3.46, 37.77], [-1.61, 4.03, 37.77], [-0.6, 2.31, 35.64], [0.08, 5.17, 35.71], [1.09, 3.46, 33.61], [-1.61, 4.03, 33.61], [-0.6, 2.33, 31.56], [0.08, 5.19, 31.53], [1.09, 3.47, 29.49], [-1.63, 4.04, 29.41], [-0.59, 2.4, 27.25], [0.13, 5.24, 27.65], [-4.99, 13.76, 37.77], [1.77, 6.32, 37.77], [-6.68, 12.61, 35.64], [3.46, 7.46, 35.71], [-4.99, 13.76, 33.61], [1.77, 6.32, 33.61], [-6.68, 12.63, 31.55], [3.46, 7.48, 31.56], [-4.99, 13.79, 29.45], [1.8, 6.39, 29.48], [-6.66, 12.65, 27.36], [3.47, 7.55, 27.53], [-0.94, 6.89, 37.77], [-3.64, 7.47, 37.77], [-2.63, 5.75, 35.64], [-1.95, 8.61, 35.71], [-0.94, 6.89, 33.61], [-3.64, 7.46, 33.61], [-2.63, 5.74, 31.54], [-1.95, 8.6, 31.55], [-0.94, 6.92, 29.46], [-3.62, 7.45, 29.43], [-2.62, 5.76, 27.19], [-1.92, 8.68, 27.57], [2.44, 9.18, 37.77], [-0.26, 9.75, 37.77], [0.75, 8.04, 35.64], [-3.3, 2.89, 35.71], [2.44, 9.18, 33.61], [-0.26, 9.75, 33.61], [0.76, 8.05, 31.58], [-3.31, 2.89, 31.54], [2.45, 9.19, 29.46], [-0.26, 9.75, 29.48], [0.74, 8.04, 27.25], [1.39, 10.82, 27.59]], "relaxed_positions_A": [[-1.18, 7.85, 7.03], [-3.54, 14.08, 7.96], [-3.55, 10.75, 7.67], [-1.18, 12.98, 9.45], [-1.19, 9.82, 9.28], [-8.28, 7.79, 10.23], [-3.55, 11.87, 11.92], [-5.91, 5.88, 12.6], [-1.18, 9.15, 12.72], [-3.55, 14.88, 14.22], [-3.55, 10.14, 14.34], [-1.18, 12.16, 15.03], [-1.18, 8.15, 16.7], [-3.55, 14.15, 17.39], [-3.55, 10.88, 17.51], [-5.91, 5.14, 19.01], [-1.18, 9.89, 19.13], [-8.37, 7.91, 19.8], [-3.6, 12.58, 21.78], [-5.84, 6.27, 22.43], [-1.25, 9.43, 22.18], [-7.98, 7.04, 24.54], [-4.24, 10.79, 24.63], [-1.08, 12.08, 24.66], [-5.91, 7.85, 7.03], [1.19, 6.07, 7.96], [1.18, 2.74, 7.67], [-5.91, 12.98, 9.45], [-5.92, 9.82, 9.28], [1.18, 7.79, 10.23], [1.18, 3.86, 11.92], [-5.91, 13.89, 12.6], [-5.91, 9.15, 12.72], [1.18, 6.87, 14.22], [1.18, 2.13, 14.34], [-5.91, 12.16, 15.03], [-5.91, 8.15, 16.7], [1.18, 6.14, 17.39], [1.18, 2.87, 17.51], [-5.91, 13.16, 19.01], [-5.91, 9.89, 19.13], [1.2, 7.86, 19.85], [1.09, 4.41, 21.76], [3.48, 6.27, 21.8], [-5.79, 9.24, 22.08], [0.58, 7.3, 24.56], [-7.5, 10.0, 24.84], [-6.28, 12.92, 24.67], [3.55, 7.85, 7.03], [-3.54, 6.07, 7.96], [1.18, 10.75, 7.67], [-1.18, 4.97, 9.45], [-1.19, 1.81, 9.28], [-3.55, 7.79, 10.23], [-3.55, 3.86, 11.92], [-1.18, 5.88, 12.6], [-1.18, 1.14, 12.72], [-3.55, 6.87, 14.22], [1.18, 10.14, 14.34], [-1.18, 4.15, 15.03], [3.55, 8.15, 16.7], [-3.55, 6.14, 17.39], [1.18, 10.88, 17.51], [-1.18, 5.14, 19.01], [-1.18, 1.88, 19.13], [-3.47, 7.86, 19.76], [-3.46, 4.4, 21.74], [-1.14, 6.27, 21.93], [-1.15, 1.27, 22.42], [-3.7, 7.32, 24.76], [1.16, 10.19, 23.98], [-1.46, 4.23, 24.96], [-4.33, 4.6, 37.74], [-2.3, 13.18, 37.74], [-1.29, 11.46, 35.61], [-5.35, 6.31, 35.68], [-4.33, 4.6, 33.58], [-2.3, 13.18, 33.58], [-1.29, 11.45, 31.53], [-5.34, 6.3, 31.5], [-4.33, 4.57, 29.4], [-2.31, 13.15, 29.42], [-1.3, 11.48, 27.22], [-5.37, 6.27, 27.6], [-6.36, 8.03, 37.74], [-9.06, 8.6, 37.74], [-8.05, 6.88, 35.61], [-7.38, 9.74, 35.68], [-6.36, 8.03, 33.58], [-9.06, 8.6, 33.58], [-8.05, 6.88, 31.51], [-7.38, 9.75, 31.52], [-6.36, 8.0, 29.44], [-9.09, 8.62, 29.42], [-8.02, 6.9, 27.21], [-7.38, 9.76, 27.65], [-2.98, 10.32, 37.74], [-5.68, 10.89, 37.74], [-4.67, 9.17, 35.61], [-4.0, 12.03, 35.68], [-2.98, 10.32, 33.58], [-5.68, 10.89, 33.58], [-4.66, 9.17, 31.52], [-3.99, 12.03, 31.51], [-2.97, 10.29, 29.43], [-5.67, 10.88, 29.43], [-4.71, 9.05, 27.24], [-4.0, 11.96, 27.56], [1.08, 3.45, 37.74], [-1.63, 4.02, 37.74], [-0.62, 2.31, 35.61], [0.06, 5.17, 35.68], [1.08, 3.45, 33.58], [-1.63, 4.02, 33.58], [-0.62, 2.32, 31.52], [0.06, 5.18, 31.49], [1.06, 3.47, 29.45], [-1.64, 4.03, 29.36], [-0.59, 2.42, 27.17], [0.1, 5.21, 27.61], [-5.01, 13.75, 37.74], [1.75, 6.31, 37.74], [-6.7, 12.61, 35.61], [3.44, 7.46, 35.68], [-5.01, 13.75, 33.58], [1.75, 6.31, 33.58], [-6.69, 12.61, 31.5], [3.44, 7.47, 31.51], [-5.0, 13.78, 29.39], [1.77, 6.37, 29.42], [-6.68, 12.63, 27.29], [3.46, 7.55, 27.49], [-0.95, 6.89, 37.74], [-3.66, 7.46, 37.74], [-2.64, 5.74, 35.61], [-1.97, 8.6, 35.68], [-0.95, 6.89, 33.58], [-3.66, 7.46, 33.58], [-2.64, 5.74, 31.5], [-1.96, 8.59, 31.52], [-0.95, 6.92, 29.4], [-3.63, 7.44, 29.38], [-2.63, 5.77, 27.03], [-1.94, 8.66, 27.51], [2.43, 9.17, 37.74], [-0.28, 9.75, 37.74], [0.74, 8.03, 35.61], [-3.32, 2.88, 35.68], [2.43, 9.17, 33.58], [-0.28, 9.75, 33.58], [0.74, 8.04, 31.54], [-3.32, 2.88, 31.5], [2.43, 9.18, 29.41], [-0.28, 9.73, 29.42], [0.73, 7.98, 27.16], [1.37, 10.8, 27.51]], "largest_force_eV_per_A": 0.071}, "notes_on_the_results": {"warnings": ["The joined cell has rearranged, moving an atom of Pb in PbBr₂ by 1.2 Å, and another search could end elsewhere.", "The crystals have begun to react or mix, and the values include that. These atoms have lost at least half of their shortest bonds to their own crystal, and are bonded to the other: 1 Pb of PbBr₂ (from Br to Al).", "The comparison with measurements had no search of the whole zone, and took every spin–orbit shift from r²SCAN, so it doesn't test how the edges of PbBr₂ are found here."]}, "run_times": ["structure search with the learned potential PET-MAD and D3 (156 atoms): 410 s on 16 vCPUs (AMD EPYC).", "r²SCAN+rVV10 potentials and edges of a bulk crystal in our DFT code (12 atoms): 5 s on 16 vCPUs (AMD EPYC).", "HSE06 band edges of a bulk crystal in our DFT code (12 atoms): 11 s on 16 vCPUs (AMD EPYC).", "r²SCAN+rVV10 relaxation of a slab in our DFT code, 5 runs (72 to 156 atoms): 19 to 859 s each on 16 vCPUs (Intel Xeon).", "r²SCAN+rVV10 single point of a slab in our DFT code, 2 runs (156 atoms): 192 to 196 s each on 60 vCPUs (AMD EPYC, Intel Xeon).", "r²SCAN+rVV10 single point of a slab in our DFT code, 3 runs (72 to 84 atoms): 34 to 71 s each on 16 vCPUs (Intel Xeon).", "HSE06 band edges of PbBr₂, at listed points and over the zone, in our DFT code (12 atoms): 16 s on 16 vCPUs (AMD EPYC).", "HSE06 band edges of PbBr₂ over the zone, without and with spin–orbit coupling, each started from r²SCAN, in our DFT code (12 atoms): 86 s on 16 vCPUs (Intel Xeon)."]}